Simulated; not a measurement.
{"formula": "La2ONAt", "space_group": "C2/m", "property": "orbital make-up of the electronic states", "method": {"name": "r²SCAN+rVV10, with Löwdin's projections of the states", "program": "our DFT code", "known_error": "In our tests on 61 crystals, our DFT code and VASP agreed within 0.05 eV on a centre and 1 point on a share nine times in ten, but another choice of orbitals often changes a share by 10 to 60% of itself, and typically moves a centre by 0.1 eV, or by 0.3 for an early metal's d and 0.7 for a metal's p."}, "notes": ["Our DFT code projects the states on free atoms' orbitals, made orthogonal by Löwdin's method, and our own script averages over energy, so counts and shares are approximate.", "A shell's centre is the mean energy of the middle 80% of its filled states, over all its element's atoms, and its marks are the means around their 10% and 90% points. Its count includes its share of the bonds, so a formally empty shell has one too.", "What a shell has below the lowest energy that is counted, as in the 2s bands of N, O and F, is left out, so its count can be short.", "Energies are from the valence-band top, and states are counted down to −12 eV. A shell may have gaps between its marks, so its centre is a mean and needn't be a level. Weight in a distant band can pull a mark far out, and the centre too.", "The shares of the highest filled and the lowest empty state are means over any states that are degenerate with them. Those within 0.3 eV can differ, since a flatter band nearby can outweigh that state.", "The rest of the states lies in shells that aren't named, such as most elements' outer s, or in no orbital, as between the atoms. At the lowest empty state it is so large that the named shells are a poor description. Most metals' empty p shells aren't projected on, so their neighbours' counts and shares take in part of that weight.", "The d shell of La is wide enough to take in part of the neighbours' states, so its weight in the filled states can be too high.", "The f shell of La is empty in the free atom, so its count is mixed in from other states, and its weight in the filled states depends much on the projection.", "r²SCAN puts the empty f levels of La too low, so their share of the lowest empty states can be too high.", "These states are calculated without spin–orbit coupling, which would split At 6p.", "The remaining notes are on the crystal's structure and ground state.", "Nearly all the compounds of At from which the hull is built are copies of like elements' compounds, so a missing competing phase is likelier than usual.", "Spin–orbit coupling, left out unless a result names it, is strong in At. In our r²SCAN tests it raised four astatides' formation energies by 0.2 eV per At atom, lowered KAtF₄'s by as much, and narrowed the astatides' gaps by up to 0.9 eV.", "The gap in r²SCAN+rVV10 is typically 20 to 30% too narrow, by our tests."], "values": {"filled_shells": {"La 5d": {"electrons_per_atom": 1.5, "centre_eV": -2.22, "lower_mark_eV": -6.1, "upper_mark_eV": -0.6}, "La 4f": {"electrons_per_atom": 0.2, "centre_eV": -1.4, "lower_mark_eV": -4.1, "upper_mark_eV": -0.2}, "O 2p": {"electrons_per_atom": 4.7, "centre_eV": -2.87, "lower_mark_eV": -3.5, "upper_mark_eV": -1.9}, "N 2p": {"electrons_per_atom": 3.9, "centre_eV": -0.79, "lower_mark_eV": -1.7, "upper_mark_eV": -0.2}, "At 6p": {"electrons_per_atom": 5.3, "centre_eV": -2.65, "lower_mark_eV": -3.7, "upper_mark_eV": -1.4}}, "shares_within_0.3_eV_of_the_valence_band_top_percent": {"N 2p": 67, "La 5d": 13, "La 4f": 8, "O 2p": 5, "At 6p": 2, "the rest": 6}, "shares_within_0.3_eV_of_the_conduction_band_bottom_percent": {"La 5d": 60, "La 4f": 13, "N 2p": 7, "At 6p": 2, "O 2p": 2, "the rest": 17}, "shares_of_the_highest_filled_state_percent": {"N 2p": 74, "La 4f": 10, "La 5d": 9, "O 2p": 2, "the rest": 5}, "shares_of_the_lowest_empty_state_percent": {"La 5d": 21, "La 4f": 9, "N 2p": 3, "O 2p": 2, "At 6p": 1, "the rest": 64}}, "structure": {"cell": {"a": 13.372, "b": 4.116, "c": 10.217, "beta": 118.44}, "sites": [["La", "4i", 0.0214, 0, 0.2781], ["La", "4i", 0.3482, 0, 0.9507], ["O", "4i", 0.1531, 0, 0.9344], ["N", "4i", 0.4659, 0, 0.8258], ["At", "4i", 0.3282, 0, 0.3752]], "relaxed_in": "r²SCAN+rVV10", "starting_structure": "a guess, made by putting other elements into another crystal's structure, with its cell estimated from like compounds, by learned potentials and a fit to DFT's volumes"}, "ground_state": {"method": "r²SCAN+rVV10", "program": "our DFT code", "energy_above_hull_meV_per_atom": 0, "magnetic_order": "none"}, "run_times": {"this_property": ["Our DFT code, r²SCAN+rVV10 single point with density of states (10 atoms, 7×7×7 k-mesh, 15×15×15 k-mesh for the density of states): 2.6 min on 16 vCPUs (Intel Xeon)."]}}